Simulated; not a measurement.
{"series": "Diffusion of Sn in place of Ni, with one Ni vacancy, along grain boundaries of NiAl (CsCl type)", "what_changes": "the boundary", "about": "These values are gathered from the members' own records, and the series may have further members that aren't given here. A pair of members is compared in the methods that have both. The methods disagree on it if two put it in opposite orders, each by more than any stated margin, and it's otherwise too close to tell if one is within that margin. Signs are counted likewise. A percentage is null where the mean size is within the margin. Agreement between methods doesn't show that they're right.", "quantities": [{"quantity": "migration barrier in the easiest direction, in eV", "methods_and_checks": ["r²SCAN forms and saddles in the DFT code, from a learned potential's search, with the other methods as single points on those structures, scaled to their own lattices. They're at 0 K, with one defect in a small periodic cell. Each migration barrier counts from the lowest state in its own cell, so a boundary that binds the mover can have a higher one than the crystal and still carry more. A migration barrier leaves out the cost of forming the defect. Antisites weren't sought beside a guest, while one of the host's own defects stands for any small group that was found with that atom less or more. Too few measurements could be compared to pass or fail our migration barriers in conducting compounds. The mean error of r²SCAN was 1.56 eV for 3 loosely measured activation energies of guests in films of TiN (205% of their size, with all of ours too high). Such measurements disagree widely, and a film may have open gaps between its grains."], "members": [{"member": "Σ3 (112)[1-10] symmetric tilt boundary", "note": "For Sn in place of Ni, with one Ni vacancy, at the boundary: in this narrow cell it can travel through its periodic image, by a closed row of displaced atoms or by leaving a part of itself behind, which is no lone defect's route. Such forms, and the hops whose proposed paths do so, were set aside. For Sn in place of Ni, with one Ni vacancy, at the boundary: its route along [1-10] passes a form with an atom on another element's site, and such routes weren't sought systematically.", "r²SCAN": 2.9, "PBEsol": 2.8, "RPBE": 2.53}, {"member": "Σ3 (111)[1-10] symmetric tilt boundary", "note": "For Sn in place of Ni, with one Ni vacancy, at the boundary: its route along [1-10] passes a form with an atom on another element's site, and such routes weren't sought systematically. At the boundary a lone Ni vacancy's lowest route passes through antisites in r²SCAN. Those weren't sought systematically beside the guest, so the guest's barrier may be too high, and its values don't compare with that vacancy's.", "r²SCAN": 2.82, "PBEsol": 2.84, "RPBE": 2.53}, {"member": "Σ5 (310)[001] symmetric tilt boundary", "note": "For Sn in place of Ni, with one Ni vacancy, at the boundary: in this narrow cell it can travel through its periodic image, by a closed row of displaced atoms or by leaving a part of itself behind, which is no lone defect's route. Such forms, and the hops whose proposed paths do so, were set aside. At the boundary a lone Ni vacancy's lowest route passes through antisites in r²SCAN. Those weren't sought systematically beside the guest, so the guest's barrier may be too high, and its values don't compare with that vacancy's.", "r²SCAN": 2.05, "PBEsol": 2.02, "RPBE": 1.84}], "agreement": {"margin": 0.05, "all methods": {"on_each_member's_sign": {"agree": 3, "disagree": 0}, "on_each_pair's_order": {"agree": 2, "disagree": 0, "too_close_to_tell": 1}}, "PBEsol against r²SCAN": {"on_each_member's_sign": {"agree": 3, "disagree": 0}, "on_each_pair's_order": {"agree": 2, "disagree": 0, "too_close_to_tell": 1}, "mean_difference": -0.0367, "mean_absolute_difference_as_percent_of_the_mean_size": 1.9, "mean_absolute_difference_in_changes_between_members_as_percent_of_their_mean_size": 14.1}, "RPBE against r²SCAN": {"on_each_member's_sign": {"agree": 3, "disagree": 0}, "on_each_pair's_order": {"agree": 2, "disagree": 0, "too_close_to_tell": 1}, "mean_difference": -0.29, "mean_absolute_difference_as_percent_of_the_mean_size": 11.2, "mean_absolute_difference_in_changes_between_members_as_percent_of_their_mean_size": 18.8}}}, {"quantity": "segregation energy of the lowest state, in eV (negative where it's bound)"}, {"quantity": "migration barrier in the easiest direction less the perfect crystal's, in eV", "methods_and_checks": ["r²SCAN forms and saddles in the DFT code, from a learned potential's search, with the other methods as single points on those structures, scaled to their own lattices. They're at 0 K, with one defect in a small periodic cell. Each migration barrier counts from the lowest state in its own cell, so a boundary that binds the mover can have a higher one than the crystal and still carry more. A migration barrier leaves out the cost of forming the defect. Antisites weren't sought beside a guest, while one of the host's own defects stands for any small group that was found with that atom less or more. Too few measurements could be compared to pass or fail our migration barriers in conducting compounds. The mean error of r²SCAN was 1.56 eV for 3 loosely measured activation energies of guests in films of TiN (205% of their size, with all of ours too high). Such measurements disagree widely, and a film may have open gaps between its grains."]}, {"quantity": "activation energy of that mover's dilute flux in the easiest direction less the perfect crystal's, in eV (with the segregation energy counted)", "methods_and_checks": ["r²SCAN forms and saddles in the DFT code, from a learned potential's search, with the other methods as single points on those structures, scaled to their own lattices. They're at 0 K, with one defect in a small periodic cell. Each migration barrier counts from the lowest state in its own cell, so a boundary that binds the mover can have a higher one than the crystal and still carry more. A migration barrier leaves out the cost of forming the defect. Antisites weren't sought beside a guest, while one of the host's own defects stands for any small group that was found with that atom less or more. Too few measurements could be compared to pass or fail our migration barriers in conducting compounds. The mean error of r²SCAN was 1.56 eV for 3 loosely measured activation energies of guests in films of TiN (205% of their size, with all of ours too high). Such measurements disagree widely, and a film may have open gaps between its grains. "]}]}